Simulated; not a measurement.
{"title": "B dissolved in NiSi, between its sites and at its vacancies", "series": ["B in silicides, at vacancies", "B in silicides, between the sites", "Light impurities in NiSi, at Ni vacancies", "Light impurities in NiSi, at Si vacancies", "Light impurities in NiSi, between the sites"], "method": "Plane-wave PAW DFT in VASP 6.6.1, in a neutral periodic cell of the ideal crystal, of fixed size, with no spin–orbit coupling. The supercells have no spin, though PBEsol tested the guest's main structures for a moment. The learned potentials PET-MAD-S 1.6 and PET-OMat-S 1.0 proposed structures and shaped the optimiser's steps, and give none of the values. r²SCAN relaxed them with quicker settings: a coarse 2×2×2 k-mesh, a smearing of 0.2 eV, a cutoff of 400 eV, and softer PAW datasets, some with fewer semicore shells. Those also gave the guest's force constants, by central differences with the host held still. Its final energies are single points at 500 eV, with the recommended or harder datasets, on a 5×5×5 mesh in the coarse mesh's density (Harris's energy), extrapolated from a smearing of 0.1 eV to none. For those each structure was given any symmetry that it had within 0.1 Å, and stretched to those datasets' lattice, which was relaxed at 800 eV. r²SCAN+rVV10, PBEsol and RPBE gave single points at those structures on the coarse mesh, stretched to each one's own lattice (for r²SCAN+rVV10 only to first order, by the pressure), and take r²SCAN's correction for the mesh and its force constants. Each relaxed its own gases and elements.", "search": "Each potential relaxed the guest from starts all over the crystal and within 2.8 Å of each vacancy, and shook the lowest forms. Forms with a neighbour of another element in the vacancy, and the guest at that neighbour's site, were also sought. r²SCAN screened the unlike low ones by single points, and relaxed the likeliest. A lower form can be missed, and the guest meets no other defect or guest. Twenty random cases were searched again, harder and from another seed but with the same potentials. They gave no lower interstitial, and one trap that was 0.04 eV lower. ", "definitions": "A solution energy is that of putting one guest atom in the crystal, in the lowest form found, and is positive where that costs energy. It's static unless it has the zero-point energies, of the guest and the gas alone. At a vacancy the guest may take the empty site or lie beside it, and the removed atom joins its own pure element (face-centred cubic Ni; diamond-cubic Si), so those energies are lower in a crystal that is poor in that element, and the sites are not for one equilibrium. A binding energy is that gained when an interstitial guest meets a vacancy that is already there. A solubility is the guests per host atom in equilibrium with 1 bar of each named gas, for an ideal gas and guests that don't meet. Above about −2 it only says how far the guest's activity must fall for the solution to be dilute, and any compound that the guest forms with the host would cap it. Values at a temperature count the guest's own harmonic vibrations and its equivalent places, but not the host's vibrations, expansion, melting or changes of phase, which can be worth a decade or two. A relaxation volume is the defect's swelling of the crystal at a fixed shape: the rise in the cell's pressure times its volume, over the bulk modulus for an even scaling of the perfect crystal. A free crystal's can differ much where the crystal is anisotropic or its atoms shift under pressure, and a small one even in sign. The strain energy is roughly what the even swelling would release, and hasn't been taken off.", "known_errors": "We found no sound measurement for this sort of guest and host, so these values are unchecked. In tests, a still finer mesh moved solution and binding energies by up to 0.07 eV (6%) in eight cases, harder datasets at 600 eV by up to 0.04 eV (1%) in six, and a self-consistent density moved five solution energies by up to 0.03 eV (1%). Seventeen metals' vacancies were within 3% of a second program's. The fine mesh's own correction can be 0.6 eV (20 to 60%), so the other methods, which borrow it, aren't wholly independent. The cell's size wasn't tested. Relaxation volumes come from the coarse mesh, and were up to 12% off for five interstitials, and probably about 20% for copper's vacancy, though one doubtful test gave 50%.", "host": {"name": "NiSi", "structure": "MnP type", "space_group": "Pnma (62)", "r²SCAN lattice constants, Å": [5.109, 3.343, 5.572], "r²SCAN bulk modulus, under a uniform stretch with no relaxation, GPa": 191, "supercell": "96 sites, about 11 Å or more from their images", "formation energy, eV per atom": {"r²SCAN": -0.48, "r²SCAN+rVV10": -0.49, "PBEsol": -0.59, "RPBE": -0.47}, "r²SCAN mean Bader charges, e": {"Ni": -0.55, "Si": 0.55}}, "forms": {"as an interstitial": {"solution energy, eV": {"from α-rhombohedral B": {"static": {"r²SCAN": 2.14, "r²SCAN+rVV10": 2.13, "PBEsol": 1.96, "RPBE": 2.01}}, "from B₂H₆, leaving H₂": {"static": {"r²SCAN": 2.27, "r²SCAN+rVV10": 2.16, "PBEsol": 2.02, "RPBE": 2.14}, "with zero-point energies": {"r²SCAN": 1.91, "r²SCAN+rVV10": 1.81, "PBEsol": 1.67, "RPBE": 1.8}}}, "agreement": "r²SCAN, r²SCAN+rVV10, PBEsol and RPBE put the static solution energy from α-rhombohedral B from 1.96 to 2.14 eV, a spread of 8% of r²SCAN's value.", "log₁₀ of the solubility in this form": {"under B₂H₆ and H₂": {"100 °C": {"r²SCAN": -22.7, "r²SCAN+rVV10": -21.3, "PBEsol": -19.5, "RPBE": -21.2}, "400 °C": {"r²SCAN": -10.3, "r²SCAN+rVV10": -9.5, "PBEsol": -8.5, "RPBE": -9.5}, "800 °C": {"r²SCAN": -4.4, "r²SCAN+rVV10": -4.0, "PBEsol": -3.4, "RPBE": -4.0}}}, "r²SCAN's lowest form": {"form": "The guest lies 1.92 Å from the nearest site, which is one of Si.", "guest's nearest atoms' distances, Å": {"Si": [2.09, 2.09, 2.12, 2.16], "Ni": [2.1, 2.23, 2.23, 2.29, 2.29, 2.39]}, "guest's Bader charge, e": -1.04, "guest's Bader volume, Å³": 8.9, "quanta of the guest's vibrations, meV": [47, 63, 66], "relaxation volume, Å³": 5.6, "strain energy of the fixed cell, eV": 0.02, "atoms around the guest (x y z from it, Å)": "Si 0.07 1.82 1.03; Si 0.07 -1.82 1.03; Ni -1.48 0.00 1.50; Si 2.12 0.00 -0.03; Si -0.69 0.00 -2.05; Ni 0.95 1.59 -1.23; Ni 0.95 -1.59 -1.23; Ni -1.55 1.58 -0.59; Ni -1.55 -1.58 -0.59; Ni 1.04 0.00 2.15; Si -3.25 0.00 0.02"}}, "at the Ni vacancy": {"lone vacancy's formation energy, eV": {"r²SCAN": 2.09, "r²SCAN+rVV10": 2.12, "PBEsol": 2.08, "RPBE": 1.93}, "solution energy, with the making of the vacancy, eV": {"from α-rhombohedral B": {"static": {"r²SCAN": 3.04, "r²SCAN+rVV10": 3.07, "PBEsol": 3.07, "RPBE": 2.86}}, "from B₂H₆, leaving H₂": {"static": {"r²SCAN": 3.17, "r²SCAN+rVV10": 3.1, "PBEsol": 3.12, "RPBE": 3.0}, "with zero-point energies": {"r²SCAN": 2.82, "r²SCAN+rVV10": 2.76, "PBEsol": 2.79, "RPBE": 2.67}}}, "binding energy, eV": {"static": {"r²SCAN": 1.19, "r²SCAN+rVV10": 1.18, "PBEsol": 0.98, "RPBE": 1.08}, "with zero-point energies": {"r²SCAN": 1.18, "r²SCAN+rVV10": 1.17, "PBEsol": 0.97, "RPBE": 1.07}}, "agreement": "r²SCAN, r²SCAN+rVV10, PBEsol and RPBE put the static binding energy from 0.98 to 1.19 eV, a spread of 18% of r²SCAN's value.", "log₁₀ of the vacancies per host atom that would trap half of the guests": {"100 °C": {"r²SCAN": -16.2, "r²SCAN+rVV10": -16.1, "PBEsol": -13.3, "RPBE": -14.7}, "400 °C": {"r²SCAN": -9.0, "r²SCAN+rVV10": -9.0, "PBEsol": -7.5, "RPBE": -8.2}, "800 °C": {"r²SCAN": -5.7, "r²SCAN+rVV10": -5.7, "PBEsol": -4.7, "RPBE": -5.2}}, "in r²SCAN": {"form": "The guest lies 0.7 Å from the nearest site, which is one of Ni. Site with no atom of its own within 0.7 Å: Ni (0.7 Å from the guest).", "guest's nearest atoms' distances, Å": {"Si": [2.0, 2.0, 2.08, 2.12], "Ni": [2.07]}, "guest's Bader charge, e": -1.74, "guest's Bader volume, Å³": 13.2, "quanta of the guest's vibrations, meV": [52, 71, 74], "relaxation volume, Å³": 1.5, "strain energy of the fixed cell, eV": 0.0, "atoms around the guest (x y z from it, Å)": "Si 0.42 -1.76 -0.86; Si 0.42 1.76 -0.86; Ni 2.06 0.00 -0.24; Si 0.87 0.00 1.89; Si -1.34 0.00 -1.64; Si -2.12 -1.69 1.04; Si -2.12 1.69 1.04; Ni -3.09 0.00 -0.20; Ni -0.48 -1.79 2.62; Ni -0.48 1.79 2.62; Ni -0.55 -3.35 0.46; Ni -0.55 3.35 0.46; Ni -0.45 -1.66 -3.01; Ni -0.45 1.66 -3.01"}}, "at the Si vacancy": {"lone vacancy's formation energy, eV": {"r²SCAN": 1.69, "r²SCAN+rVV10": 1.82, "PBEsol": 2.12, "RPBE": 1.55}, "solution energy, with the making of the vacancy, eV": {"from α-rhombohedral B": {"static": {"r²SCAN": 1.38, "r²SCAN+rVV10": 1.39, "PBEsol": 1.54, "RPBE": 1.39}}, "from B₂H₆, leaving H₂": {"static": {"r²SCAN": 1.51, "r²SCAN+rVV10": 1.43, "PBEsol": 1.59, "RPBE": 1.53}, "with zero-point energies": {"r²SCAN": 1.13, "r²SCAN+rVV10": 1.05, "PBEsol": 1.22, "RPBE": 1.16}}}, "binding energy, eV": {"static": {"r²SCAN": 2.45, "r²SCAN+rVV10": 2.55, "PBEsol": 2.54, "RPBE": 2.16}, "with zero-point energies": {"r²SCAN": 2.47, "r²SCAN+rVV10": 2.58, "PBEsol": 2.57, "RPBE": 2.19}}, "agreement": "r²SCAN, r²SCAN+rVV10, PBEsol and RPBE put the static binding energy from 2.16 to 2.55 eV, a spread of 16% of r²SCAN's value.", "log₁₀ of the vacancies per host atom that would trap half of the guests": {"100 °C": {"r²SCAN": -33.9, "r²SCAN+rVV10": -35.3, "PBEsol": -35.2, "RPBE": -30.1}, "400 °C": {"r²SCAN": -19.1, "r²SCAN+rVV10": -19.9, "PBEsol": -19.8, "RPBE": -17.0}, "800 °C": {"r²SCAN": -12.3, "r²SCAN+rVV10": -12.8, "PBEsol": -12.7, "RPBE": -10.9}}, "in r²SCAN": {"form": "The guest is on a site of Si, 0.11 Å from its centre.", "guest's nearest atoms' distances, Å": {"Ni": [2.07, 2.17, 2.17, 2.26, 2.3, 2.3], "Si": [2.58, 2.58]}, "guest's Bader charge, e": -0.13, "guest's Bader volume, Å³": 9.2, "quanta of the guest's vibrations, meV": [31, 39, 57], "relaxation volume, Å³": -6.4, "strain energy of the fixed cell, eV": 0.02, "atoms around the guest (x y z from it, Å)": "Ni -1.56 0.00 1.35; Ni 0.93 -1.47 -1.29; Ni 0.93 1.47 -1.29; Ni 0.89 0.00 2.08; Ni -1.53 -1.59 -0.68; Ni -1.53 1.59 -0.68; Si 1.82 -1.64 0.83; Si 1.82 1.64 0.83; Si -2.54 0.00 -1.98; Si -0.69 -1.68 2.67; Si -0.69 1.68 2.67; Si 2.62 0.00 -1.97; Si 0.04 -3.29 -0.13; Si 0.04 3.29 -0.13; Si -0.69 -1.65 -2.88; Si -0.69 1.65 -2.88"}}}, "run_times": ["a perfect crystal, relaxed in r²SCAN in VASP, 5 runs (1 to 12 atoms): 64 to 976 s each on 32 vCPUs (AMD EPYC, Intel Xeon).", "a perfect crystal, relaxed in PBEsol in VASP, 4 runs (1 to 12 atoms): 35 to 882 s each on 32 vCPUs (AMD EPYC, Intel Xeon).", "a perfect crystal, relaxed in RPBE in VASP, 4 runs (1 to 12 atoms): 33 to 1,000 s each on 32 vCPUs (AMD EPYC, Intel Xeon).", "a perfect crystal, relaxed in r²SCAN+rVV10 in VASP, 4 runs (1 to 12 atoms): 77 to 1,468 s each on 32 vCPUs (AMD EPYC, Intel Xeon).", "a reference gas, relaxed in r²SCAN in VASP, with its vibrations, 2 runs (2 to 8 atoms): 197 to 926 s each on 16 vCPUs (AMD EPYC).", "a reference gas, relaxed in PBEsol in VASP, with its vibrations, 2 runs (2 to 8 atoms): 195 to 347 s each on 16 vCPUs (AMD EPYC).", "a reference gas, relaxed in RPBE in VASP, with its vibrations, 2 runs (2 to 8 atoms): 90 to 338 s each on 16 vCPUs (AMD EPYC).", "a reference gas, relaxed in r²SCAN+rVV10 in VASP, with its vibrations, 2 runs (2 to 8 atoms): 550 to 2,376 s each on 16 vCPUs (AMD EPYC).", "single points in r²SCAN and r²SCAN+rVV10 in VASP, with Bader charges by critic2, and r²SCAN's levels on the fine mesh, 9 runs (95 to 97 atoms): 1,966 to 2,948 s each on 32 vCPUs (AMD EPYC).", "a PBEsol single point in VASP, on the coarse mesh, 9 runs (95 to 97 atoms): 379 to 637 s each on 16 vCPUs (AMD EPYC, Intel Xeon).", "a RPBE single point in VASP, on the coarse mesh, 9 runs (95 to 97 atoms): 451 to 1,561 s each on 16 vCPUs (AMD EPYC, Intel Xeon).", "a search for forms and paths with the learned potential PET-MAD-S 1.6, which only proposes structures (97 atoms): 906 s on 8 vCPUs (AMD EPYC).", "a search for forms and paths with the learned potential PET-OMat-S 1.0, which only proposes structures (97 atoms): 696 s on 8 vCPUs (AMD EPYC).", "the choice of the next runs, with any further paths from the learned potential PET-MAD-S 1.6, 18 runs: 2 to 49 s each on 4 vCPUs (AMD EPYC, Intel Xeon).", "a r²SCAN single point in VASP, to screen a proposed structure, 81 runs (95 to 97 atoms): 329 to 1,623 s each on 16 vCPUs (AMD EPYC, Intel Xeon).", "a r²SCAN relaxation in VASP, with the guest's force constants, 6 runs (96 to 97 atoms): 1,411 to 4,531 s each on 32 vCPUs (AMD EPYC).", "a r²SCAN search for a saddle in VASP, with the guest's force constants and a descent to its ends, 7 runs (97 atoms): 1,695 to 7,448 s each on 32 vCPUs (AMD EPYC, Intel Xeon).", "a r²SCAN search for a saddle in VASP, from an elastic band, with the guest's force constants and a descent to its ends (97 atoms): 5,678 s on 32 vCPUs (AMD EPYC).", "PBEsol single points in VASP, with and without spin, 4 runs (96 to 97 atoms): 961 to 1,772 s each on 16 vCPUs (AMD EPYC).", "a search for single sites' forms with the learned potential PET-MAD-S 1.6, which only proposes structures, 2 runs (95 atoms): 472 to 602 s each on 4 vCPUs (AMD EPYC).", "a search for single sites' forms with the learned potential PET-OMat-S 1.0, which only proposes structures, 2 runs (95 atoms): 325 to 388 s each on 4 vCPUs (AMD EPYC).", "a r²SCAN relaxation in VASP, 2 runs (95 atoms): 648 to 865 s each on 32 vCPUs (AMD EPYC).", "a search for the guest's forms at a vacancy with the learned potential PET-MAD-S 1.6, which only proposes structures, 4 runs (96 atoms): 237 to 316 s each on 8 vCPUs (AMD EPYC, Intel Xeon).", "a search for the guest's forms at a vacancy with the learned potential PET-OMat-S 1.0, which only proposes structures, 2 runs (96 atoms): 228 to 253 s each on 8 vCPUs (AMD EPYC)."]}